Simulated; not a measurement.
{"material": "Pm-3m LaPd₃(111) on P-3m1 SrMg₂As₂(0001)", "family": "metals on semiconductors and insulators", "design": {"substrate": "SrMg2As2", "film": "LaPd3", "fit": 1}, "method": "One abrupt interface between two stoichiometric slabs in vacuum, at 0 K, with the film strained to the substrate. Indices are on the axes of each space group's standard setting. Each crystal was relaxed beforehand in r²SCAN+rVV10 in VASP. The learned potential PET-MAD ranked its faces and endings, and with D3 chose the arrangement, and but for magnetic metals and some other magnets set the film's thinning and inner displacements and each slab's far face, which DFT holds as they are. r²SCAN+rVV10 in our DFT code (PAW, 480 eV, dipole correction) relaxed up to 6 Å on each side of the interface, and the same atoms of each slab alone, for up to three pairs of endings. The values are those of the pair with the highest work of separation less the cost of its two cuts, which is the potential's less what the bare slabs gain in DFT. Band edges are those of the unstrained bulk crystals in HSE06, plus any spin–orbit shift from r²SCAN in VASP, lined up by the atoms' potentials in each slab's middle, and followed to the interface along any field there.", "check_against_measurements": {"summary": "The barriers were compared with published measurements on 249 pairs, whatever face was measured and with a pair's two barriers related by its measured gap, and were 0.45 eV off for electrons and 0.53 for holes (root mean square), with the largest misses on wide gaps. Their differences between two substrates under one metal beat predicting none, though for electrons only narrowly without the gaps of over 5 eV, but those between two metals on one substrate didn't: they were 0.44 eV off against 0.38, though 70% of those measured at 0.2 eV or more had the right sign. The works were compared with those of 62 pairs, mostly from liquid drops on ceramics or glass and then raised by 28% (the median by which the solid metals' calculated surface energies exceed their liquids' measured surface tensions), and were 0.76 J/m² too high on average, most of all on nitrides, SiC and diamond, and their differences were worse than predicting none (1.04 against 0.54 J/m²). The dipole is unchecked. Where two metals' barriers were calculated to differ by 0.65 eV or more, the measured difference was typically a third of that, so a ranking of metals is the calculation's, and may not hold in real contacts. The 25 electron barriers that were calculated at 0.6 eV or less, with 1.5 eV or more for holes, were 0.5 eV too low on average. About a fifth of the library was added after this comparison: most of its magnets, ordered alloys and semimetals, every crystal of over 24 atoms, and those with Pr, Nd or a noble gas. Eleven electron barriers with those metals, seven of them Cr's, were then 0.77 eV off, or 0.43 without Cr on BN, which was 2.2 eV too low. Three more were stopped unfinished.", "properties": {"electron barrier": {"bar": "missed, with an error in a change of substrate of 0.63 eV, against a bar of 0.40 and 1.31 for predicting no change", "least_change_taken_as_resolved": "0.65 eV"}, "hole barrier": {"bar": "missed, with an error in a change of substrate of 0.80 eV, against a bar of 0.40 and 1.71 for predicting no change", "least_change_taken_as_resolved": "0.8 eV"}}, "failed": {"a barrier's change between two metals on one substrate": "an error of 0.44 eV, against a bar of 0.40 and 0.38 for predicting no change", "work of separation": "an error in a change of 1.04 J/m², against a bar of 0.45 and 0.54 for predicting no change"}}, "known_limit": "Against measurements of liquid metals on crystals with a gap, this method's works of separation did worse than predicting no change. They are those of ideal, clean faces, and can be many times the measured ones, above all on diamond, SiC and nitrides.", "warnings": ["Nothing tests how far the two crystals would react in time, or whether this interface could be grown. Other faces, endings or oxygen contents can give very different values."], "caution": "Some of these results are doubtful; see the notes after them.", "substrate": {"formula": "SrMg2As2", "space_group": "P-3m1", "lattice_lengths_A": [4.402, 4.402, 7.389], "face": "(0001)", "cells_in_the_ending": 1, "outer_planes_before_relaxing": "Mg, As at 0.8 Å, Sr at 2.7 Å", "on_the_relaxed_bare_face": "each element's outermost atom lies at a depth of 0.0 Å for Mg, 0.6 Å for As and 2.6 Å for Sr", "hse06_gap_eV": 1.86, "r2scan_rvv10_gap_without_spin_orbit_coupling_eV": 1.7, "spin_orbit_coupling_included": true, "bare_ionisation_energy_eV": 4.18, "bare_electron_affinity_eV": 2.33}, "film": {"formula": "LaPd3", "space_group": "Pm-3m", "lattice_lengths_A": [4.184, 4.184, 4.184], "face": "(111)", "cells_in_the_ending": 1, "outer_planes_before_relaxing": "LaPd₃, LaPd₃ at 2.4 Å", "on_the_relaxed_bare_face": "each element's outermost atom lies at a depth of 0.0 Å for La and 0.3 Å for Pd", "note": "The lattice lengths are the unstrained crystal's, and the bare levels the strained film's.", "bare_work_function_eV": 3.62}, "fit": "4 cells of LaPd₃(111) on 7 of SrMg₂As₂(0001), with [01-1] along [5-4-10], in 117.5 Å² and 185 atoms; the film is strained by −1.6% and −1.6% in the plane and +1.6% along its normal", "values": {"electron_barrier_eV": 0.79, "hole_barrier_eV": 1.06, "work_of_separation_J_per_m2": 1.38, "shortest_distance_across_A": 2.57, "interface_dipole_eV": 0.5}, "standard_errors": {}, "definitions": {"electron_barrier_eV": "The substrate's conduction edge less the Fermi level.", "hole_barrier_eV": "The Fermi level less the substrate's valence edge.", "work_of_separation_J_per_m2": "The energy to part the interface into two relaxed slabs, with the film still strained.", "shortest_distance_across_A": "The shortest distance between an atom of the substrate and one of the film.", "interface_dipole_eV": "How far joining raises the film's levels against the substrate's, from where a common vacuum level puts them."}, "search": ["the learned potential PET-MAD, with D3's dispersion, relaxed 32 placings, and has a work of separation of 1.52 J/m² for this one", "SrMg₂As₂ ends, before relaxing and in one cell of its face, in Mg, As at 0.8 Å, Sr at 2.7 Å", "LaPd₃ ends, before relaxing and in one cell of its face, in LaPd₃, LaPd₃ at 2.4 Å"], "other_endings": [], "bonding": "shortest distance across 2.57 Å (Pd–As, the film's atom first); contacts within 1.17 times their covalent radii and 0.7 Å of both atoms' shortest: Pd–As 2.6 per nm² at 2.57–2.58 Å, Pd–Mg 15.3 per nm² at 2.62–3.27 Å, La–As 2.6 per nm² at 3.14–3.15 Å, La–Mg 0.9 per nm² at 3.37 Å", "structure": {"cell_A": [[-2.201, 11.437, 0.0], [-8.804, -7.624, 0.0], [0.0, 0.0, 46.08]], "symbols": "Mg As Sr As Mg Mg As Sr As Mg Mg As Sr As Mg Mg As Sr As Mg Mg As Sr As Mg Mg As Sr As Mg Mg As Sr As Mg Mg As Sr As Mg Mg As Sr As Mg Mg As Sr As Mg Mg As Sr As Mg Mg As Sr As Mg Mg As Sr As Mg Mg As Sr As Mg Mg As Sr As Mg Mg As Sr As Mg Mg As Sr As Mg Mg As Sr As Mg Mg As Sr As Mg Mg As Sr As Mg Mg As Sr As Mg La Pd Pd Pd La Pd Pd Pd La Pd Pd Pd La Pd Pd Pd La Pd Pd Pd La Pd Pd Pd La Pd Pd Pd La Pd Pd Pd La Pd Pd Pd La Pd Pd Pd La Pd Pd Pd La Pd Pd Pd La Pd Pd Pd La Pd Pd Pd La Pd Pd Pd La Pd Pd Pd La Pd Pd Pd La Pd Pd Pd La Pd Pd Pd La Pd Pd Pd", "substrate_atoms": 105, "positions_from_the_learned_potential_A": [[-4.41, -2.54, 6.82], [-6.61, -1.27, 7.41], [-6.6, -3.81, 9.42], [-4.4, -2.54, 11.34], [-6.6, -1.27, 12.15], [-4.4, -2.54, 14.04], [-6.6, -1.27, 14.85], [-6.6, -3.81, 16.79], [-4.4, -2.54, 18.73], [-6.6, -1.27, 19.53], [-4.4, -2.54, 21.43], [-6.62, -1.3, 22.23], [-6.6, -3.82, 24.46], [-4.16, -2.59, 26.12], [-5.69, -0.9, 27.29], [-6.61, 1.27, 6.82], [-8.81, 2.54, 7.41], [-8.8, 0.0, 9.42], [-6.6, 1.27, 11.34], [-8.8, 2.54, 12.15], [-6.6, 1.27, 14.04], [-8.8, 2.54, 14.85], [-8.8, 0.0, 16.79], [-6.6, 1.27, 18.73], [-8.8, 2.54, 19.53], [-6.6, 1.27, 21.43], [-8.85, 2.52, 22.23], [-8.72, -0.01, 24.17], [-6.46, 1.2, 25.95], [-8.38, 2.42, 27.06], [-2.21, 1.27, 6.82], [-4.4, 2.54, 7.41], [-4.4, 0.0, 9.42], [-2.2, 1.27, 11.34], [-4.4, 2.54, 12.15], [-2.2, 1.27, 14.04], [-4.4, 2.54, 14.85], [-4.4, 0.0, 16.79], [-2.2, 1.27, 18.73], [-4.4, 2.54, 19.53], [-2.2, 1.27, 21.43], [-4.4, 2.54, 22.36], [-4.37, -0.27, 24.05], [-2.21, 1.43, 25.94], [-4.4, 2.54, 25.38], [-4.41, 5.09, 6.82], [-6.61, 6.36, 7.41], [-6.6, 3.82, 9.42], [-4.4, 5.08, 11.34], [-6.6, 6.35, 12.15], [-4.4, 5.08, 14.04], [-6.6, 6.35, 14.85], [-6.6, 3.81, 16.79], [-4.4, 5.08, 18.73], [-6.6, 6.35, 19.53], [-4.4, 5.08, 21.43], [-6.62, 6.37, 22.24], [-6.86, 3.91, 24.05], [-4.54, 4.99, 25.96], [-6.75, 5.33, 27.31], [-8.81, 5.09, 6.82], [-8.81, -5.08, 7.41], [-8.8, -7.62, 9.42], [-8.8, 5.08, 11.34], [-8.8, -5.08, 12.15], [-8.8, 5.08, 14.04], [-8.8, -5.08, 14.85], [0.0, 0.0, 16.79], [-8.8, 5.08, 18.73], [-8.8, -5.08, 19.53], [-8.8, 5.08, 21.43], [-8.78, -5.08, 22.24], [-0.04, 0.07, 24.17], [-8.98, 4.89, 26.13], [-0.77, 3.14, 27.29], [-8.81, -2.54, 6.82], [-2.2, 6.36, 7.41], [-2.2, 3.82, 9.42], [-8.8, -2.54, 11.34], [-2.2, 6.35, 12.15], [-8.8, -2.54, 14.04], [-2.2, 6.35, 14.85], [-2.2, 3.81, 16.79], [-8.8, -2.54, 18.73], [-2.2, 6.35, 19.53], [-8.8, -2.54, 21.43], [-2.19, 6.4, 22.23], [-1.99, 3.97, 24.05], [-8.87, -2.31, 26.12], [-2.51, 6.02, 27.06], [-2.21, 8.9, 6.82], [-2.2, -1.27, 7.41], [-4.4, 7.63, 9.42], [-2.2, 8.9, 11.34], [-2.2, -1.27, 12.15], [-2.2, 8.9, 14.04], [-2.2, -1.27, 14.85], [-4.4, 7.62, 16.79], [-2.2, 8.9, 18.73], [-2.2, -1.27, 19.53], [-2.2, 8.9, 21.43], [-2.17, -1.3, 22.23], [-4.45, 7.55, 24.18], [-2.21, 8.88, 27.4], [-2.33, -0.84, 27.07], [-1.12, 3.16, 39.26], [-4.98, -3.52, 38.96], [-7.7, -2.57, 38.96], [-7.16, -5.41, 38.96], [-9.91, 4.43, 36.6], [-8.29, -4.16, 36.63], [-7.69, 6.31, 36.63], [-1.65, 1.6, 36.63], [-6.61, -3.84, 34.17], [-2.76, 2.84, 34.17], [-8.81, -5.74, 34.17], [-9.36, -2.88, 34.17], [-1.13, 3.14, 31.77], [-4.9, -3.5, 31.79], [-7.74, -2.52, 31.79], [-7.17, -5.47, 31.79], [-9.96, 4.49, 29.07], [-8.19, -4.14, 29.5], [-2.2, 4.42, 29.37], [-1.73, 1.51, 29.26], [-6.62, 5.06, 39.26], [-1.68, 6.01, 38.96], [-4.4, 6.96, 38.96], [-3.86, 4.12, 38.96], [-4.41, 2.52, 36.6], [-4.99, 5.37, 36.63], [-2.19, 4.4, 36.63], [-7.15, 3.51, 36.63], [-3.31, 5.7, 34.17], [-8.26, 4.74, 34.17], [-5.51, 3.79, 34.17], [-6.06, 6.65, 34.17], [-6.58, 5.05, 31.77], [-1.63, 6.03, 31.73], [-4.4, 6.97, 31.7], [-3.88, 4.07, 31.67], [-4.41, 2.52, 28.72], [-4.86, 5.35, 29.26], [-7.75, 6.39, 29.5], [-7.16, 3.48, 29.37], [-2.22, 8.88, 39.26], [-6.08, 2.2, 38.96], [-8.8, 3.15, 38.96], [-8.26, 0.31, 38.96], [-8.81, -1.29, 36.6], [-9.39, 1.56, 36.63], [-6.59, 0.59, 36.63], [-2.75, 7.32, 36.63], [-7.71, 1.88, 34.17], [-3.86, 8.55, 34.17], [-9.91, -0.02, 34.17], [-10.46, 2.84, 34.17], [-2.21, 8.87, 31.8], [-6.0, 2.21, 31.68], [-8.83, 3.17, 31.73], [-8.26, 0.3, 31.7], [-8.73, -1.28, 29.07], [-9.32, 1.63, 29.38], [-3.38, 10.15, 29.38], [-2.72, 7.22, 29.38], [-5.52, -0.66, 39.26], [-0.58, 0.29, 38.96], [-3.3, 1.24, 38.96], [-2.76, -1.59, 38.96], [-5.51, 8.24, 36.6], [-3.89, -0.35, 36.63], [-3.29, 10.12, 36.63], [-6.05, -2.21, 36.63], [-2.21, -0.02, 34.17], [-7.16, -0.98, 34.17], [-4.41, -1.93, 34.17], [-4.96, 0.93, 34.17], [-5.51, -0.62, 31.77], [-0.55, 0.29, 31.7], [-3.33, 1.29, 31.67], [-2.76, -1.63, 31.72], [-5.54, 8.17, 29.06], [-3.86, -0.34, 29.37], [-6.63, 0.71, 29.28], [-6.08, -2.3, 29.49]], "relaxed_positions_A": [[-4.41, -2.54, 6.82], [-6.61, -1.27, 7.41], [-6.6, -3.81, 9.42], [-4.4, -2.54, 11.34], [-6.6, -1.27, 12.15], [-4.4, -2.54, 14.04], [-6.6, -1.27, 14.85], [-6.6, -3.81, 16.79], [-4.4, -2.54, 18.73], [-6.6, -1.27, 19.53], [-4.4, -2.54, 21.43], [-6.61, -1.3, 22.23], [-6.6, -3.82, 24.56], [-4.13, -2.58, 26.17], [-5.71, -0.87, 27.33], [-6.61, 1.27, 6.82], [-8.81, 2.54, 7.41], [-8.8, 0.0, 9.42], [-6.6, 1.27, 11.34], [-8.8, 2.54, 12.15], [-6.6, 1.27, 14.04], [-8.8, 2.54, 14.85], [-8.8, 0.0, 16.79], [-6.6, 1.27, 18.73], [-8.8, 2.54, 19.53], [-6.6, 1.27, 21.43], [-8.85, 2.52, 22.22], [-8.72, -0.03, 24.16], [-6.48, 1.18, 25.88], [-8.29, 2.41, 27.14], [-2.21, 1.27, 6.82], [-4.4, 2.54, 7.41], [-4.4, 0.0, 9.42], [-2.2, 1.27, 11.34], [-4.4, 2.54, 12.15], [-2.2, 1.27, 14.04], [-4.4, 2.54, 14.85], [-4.4, 0.0, 16.79], [-2.2, 1.27, 18.73], [-4.4, 2.54, 19.53], [-2.2, 1.27, 21.43], [-4.4, 2.54, 22.31], [-4.36, -0.24, 24.06], [-2.19, 1.42, 25.9], [-4.4, 2.54, 25.55], [-4.41, 5.09, 6.82], [-6.61, 6.36, 7.41], [-6.6, 3.82, 9.42], [-4.4, 5.08, 11.34], [-6.6, 6.35, 12.15], [-4.4, 5.08, 14.04], [-6.6, 6.35, 14.85], [-6.6, 3.81, 16.79], [-4.4, 5.08, 18.73], [-6.6, 6.35, 19.53], [-4.4, 5.08, 21.43], [-6.62, 6.38, 22.23], [-6.83, 3.89, 24.05], [-4.54, 5.01, 25.87], [-6.69, 5.34, 27.33], [-8.81, 5.09, 6.82], [-8.81, -5.08, 7.41], [-8.8, -7.62, 9.42], [-8.8, 5.08, 11.34], [-8.8, -5.08, 12.15], [-8.8, 5.08, 14.04], [-8.8, -5.08, 14.85], [0.0, 0.0, 16.79], [-8.8, 5.08, 18.73], [-8.8, -5.08, 19.53], [-8.8, 5.08, 21.43], [-8.77, -5.08, 22.23], [-0.02, 0.09, 24.17], [-8.96, 4.85, 26.17], [-0.82, 3.13, 27.34], [-8.81, -2.54, 6.82], [-2.2, 6.36, 7.41], [-2.2, 3.82, 9.42], [-8.8, -2.54, 11.34], [-2.2, 6.35, 12.15], [-8.8, -2.54, 14.04], [-2.2, 6.35, 14.85], [-2.2, 3.81, 16.79], [-8.8, -2.54, 18.73], [-2.2, 6.35, 19.53], [-8.8, -2.54, 21.43], [-2.19, 6.4, 22.22], [-2.02, 3.97, 24.06], [-8.91, -2.29, 26.17], [-2.57, 5.96, 27.14], [-2.21, 8.9, 6.82], [-2.2, -1.27, 7.41], [-4.4, 7.63, 9.42], [-2.2, 8.9, 11.34], [-2.2, -1.27, 12.15], [-2.2, 8.9, 14.04], [-2.2, -1.27, 14.85], [-4.4, 7.62, 16.79], [-2.2, 8.9, 18.73], [-2.2, -1.27, 19.53], [-2.2, 8.9, 21.43], [-2.16, -1.3, 22.23], [-4.47, 7.56, 24.16], [-2.21, 8.87, 27.51], [-2.36, -0.78, 27.14], [-1.11, 3.17, 39.33], [-4.97, -3.51, 39.03], [-7.7, -2.56, 39.03], [-7.16, -5.39, 39.03], [-9.91, 4.44, 36.67], [-8.29, -4.15, 36.7], [-7.69, 6.32, 36.7], [-1.65, 1.61, 36.7], [-6.61, -3.82, 34.24], [-2.75, 2.85, 34.24], [-8.81, -5.73, 34.24], [-9.36, -2.87, 34.24], [-1.13, 3.15, 31.83], [-4.92, -3.5, 31.84], [-7.74, -2.52, 31.84], [-7.17, -5.45, 31.84], [-9.94, 4.49, 29.13], [-8.2, -4.14, 29.53], [-2.22, 4.42, 29.42], [-1.71, 1.52, 29.34], [-6.62, 5.08, 39.33], [-1.67, 6.02, 39.03], [-4.4, 6.97, 39.03], [-3.85, 4.14, 39.03], [-4.41, 2.53, 36.67], [-4.99, 5.38, 36.7], [-2.19, 4.41, 36.7], [-7.15, 3.52, 36.7], [-3.3, 5.71, 34.24], [-8.26, 4.75, 34.24], [-5.51, 3.8, 34.24], [-6.06, 6.66, 34.24], [-6.59, 5.05, 31.83], [-1.64, 6.04, 31.78], [-4.4, 6.99, 31.77], [-3.87, 4.08, 31.75], [-4.41, 2.53, 28.92], [-4.89, 5.36, 29.36], [-7.74, 6.39, 29.53], [-7.14, 3.48, 29.42], [-2.21, 8.89, 39.33], [-6.07, 2.21, 39.03], [-8.8, 3.16, 39.03], [-8.26, 0.32, 39.03], [-8.81, -1.28, 36.67], [-9.39, 1.57, 36.7], [-6.59, 0.6, 36.7], [-2.75, 7.33, 36.7], [-7.71, 1.89, 34.24], [-3.85, 8.57, 34.24], [-9.91, -0.01, 34.24], [-10.46, 2.85, 34.24], [-2.2, 8.88, 31.86], [-6.02, 2.22, 31.74], [-8.83, 3.17, 31.77], [-8.27, 0.31, 31.77], [-8.76, -1.28, 29.15], [-9.31, 1.62, 29.41], [-3.36, 10.17, 29.41], [-2.75, 7.24, 29.42], [-5.52, -0.64, 39.33], [-0.57, 0.3, 39.03], [-3.3, 1.25, 39.03], [-2.75, -1.58, 39.03], [-5.51, 8.25, 36.67], [-3.89, -0.33, 36.7], [-3.29, 10.13, 36.7], [-6.05, -2.2, 36.7], [-2.2, -0.01, 34.24], [-7.16, -0.96, 34.24], [-4.4, -1.92, 34.24], [-4.95, 0.94, 34.24], [-5.5, -0.63, 31.83], [-0.55, 0.29, 31.76], [-3.33, 1.28, 31.74], [-2.75, -1.62, 31.77], [-5.54, 8.2, 29.15], [-3.86, -0.31, 29.42], [-6.62, 0.69, 29.35], [-6.09, -2.29, 29.53]], "largest_force_eV_per_A": 0.034}, "notes_on_the_results": {"warnings": ["The joined cell has rearranged, moving an atom of As in SrMg₂As₂ by 1.4 Å, and another search could end elsewhere."]}, "run_times": ["structure search with the learned potential PET-MAD and D3 (185 atoms): 256 s on 16 vCPUs (AMD EPYC).", "r²SCAN+rVV10 potentials and edges of a bulk crystal in our DFT code (5 atoms): 5 s on 16 vCPUs (AMD EPYC).", "HSE06 band edges of a bulk crystal in our DFT code (5 atoms): 12 s on 16 vCPUs (AMD EPYC).", "r²SCAN+rVV10 relaxation of a slab in our DFT code, 3 runs (80 to 185 atoms): 52 to 949 s each on 16 vCPUs (AMD EPYC).", "r²SCAN+rVV10 single point of a slab in our DFT code (185 atoms): 444 s on 60 vCPUs (AMD EPYC).", "r²SCAN+rVV10 single point of a slab in our DFT code, 2 runs (80 to 105 atoms): 176 to 219 s each on 16 vCPUs (Intel Xeon)."]}